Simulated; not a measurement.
{"formula": "Ba3SrB24", "space_group": "P4/mmm", "property": "Bader charges", "method": {"name": "r²SCAN, with Bader's analysis of the density", "program": "our DFT code", "known_error": "In our tests on over 100 crystals, our DFT code's and VASP's mean charges of an element differed by 0.01 e in the median, and by about 0.3 e at most, in perchlorates, where our DFT code's match a calculation with all the electrons."}, "notes": ["A Bader charge is not an oxidation state: in a salt it's usually smaller, and in an alloy it also counts how the atoms share the space.", "Our own script averages the atoms' charges, and gives any maximum of the density on a bond between two like atoms of a non-metal or metalloid to those atoms.", "Electrons between the atoms, as in an electride, count as an atom's unless the density has a maximum there."], "caution": "The crystal's structure or ground state is in some doubt; see the notes after the results.", "structure": {"cell": {"a": 4.248, "c": 16.994}, "sites": [["Ba", "1a", 0, 0, 0], ["Ba", "2g", 0, 0, 0.2513], ["Sr", "1b", 0, 0, 0.5], ["B", "2h", 0.5, 0.5, 0.0517], ["B", "2h", 0.5, 0.5, 0.1995], ["B", "2h", 0.5, 0.5, 0.303], ["B", "2h", 0.5, 0.5, 0.45], ["B", "8t", 0.2053, 0.5, 0.1256], ["B", "8t", 0.2048, 0.5, 0.3771]], "relaxed_in": "r²SCAN", "starting_structure": "a guess, made by putting other elements into another crystal's structure, and relaxing or resizing it with learned potentials"}, "values": {"mean_charges_e": {"Ba": 1.43, "Sr": 1.55, "B": -0.24}, "mean_basin_volumes_Å3": {"Ba": 21.8, "Sr": 17.0, "B": 9.3}}, "ground_state": {"method": "r²SCAN", "program": "our DFT code", "energy_above_hull_meV_per_atom": 2, "magnetic_order": "none"}, "notes_on_the_results": {"notes": ["The remaining notes are on the crystal's structure and ground state.", "The ground state's bands, in r²SCAN, touch or overlap only slightly, and that functional can close a real gap."]}, "run_times": {"this_property": ["Our DFT code, r²SCAN single point with Bader charges (28 atoms, 256 k-points): 13 s on 16 vCPUs (AMD EPYC)."]}}